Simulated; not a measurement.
{"formula": "Y11Ir5O28", "space_group": "P1", "property": "orbital make-up of the electronic states", "method": {"name": "r²SCAN, with Löwdin's projections of the states", "program": "Our DFT code (and our DFT code for the ground state's spin–orbit coupling)", "known_error": "In our tests on 61 crystals, our DFT code and VASP agreed within 0.05 eV on a centre and 1 point on a share nine times in ten, but another choice of orbitals often changes a share by 10 to 60% of itself, and typically moves a centre by 0.1 eV, or by 0.3 for an early metal's d and 0.7 for a metal's p."}, "notes": ["Our DFT code projects the states on free atoms' orbitals, made orthogonal by Löwdin's method, and our own script averages over energy, so counts and shares are approximate.", "A shell's centre is the mean energy of the middle 80% of its filled states, over all its element's atoms, and its marks are the means around their 10% and 90% points. Its count includes its share of the bonds, so a formally empty shell has one too.", "What a shell has below the lowest energy that is counted, as in the 2s bands of N, O and F, is left out, so its count can be short.", "Energies are from the Fermi level, and states are counted down to −12 eV. A shell may have gaps between its marks, so its centre is a mean and needn't be a level. Weight in a distant band can pull a mark far out, and the centre too.", "Densities of states are of both spins, and are converged to about 5%, except beside narrow peaks and in dips. Those at the Fermi level are averaged over about 0.1 eV, so beside a steep edge they take in its tail.", "The rest of the states lies in shells that aren't named, such as most elements' outer s, or in no orbital, as between the atoms. Most metals' empty p shells aren't projected on, so their neighbours' counts and shares take in part of that weight.", "The d shell of Y is wide enough to take in part of the neighbours' states, so its weight in the filled states and at the Fermi level can be too high.", "These states are calculated without spin–orbit coupling, which would split Ir 5d.", "The remaining notes are on the crystal's structure and ground state.", "Without a U, r²SCAN can turn an insulating oxide or halide with moments into a metal.", "The magnetic orders were compared without spin–orbit coupling, which is strong on Ir, and can change which is lowest.", "r²SCAN can give a metal moments that are too large, or that the real one lacks, and can choose the wrong order."], "caution": "The crystal's structure or ground state is in some doubt; see the notes after the results.", "values": {"filled_shells": {"Y 4d": {"electrons_per_atom": 1.1, "centre_eV": -3.9, "lower_mark_eV": -6.1, "upper_mark_eV": -2.0}, "Ir 5d": {"electrons_per_atom": 6.5, "centre_eV": -4.01, "lower_mark_eV": -7.3, "upper_mark_eV": -0.6}, "O 2p": {"electrons_per_atom": 4.9, "centre_eV": -3.67, "lower_mark_eV": -6.5, "upper_mark_eV": -1.7}}, "states_at_the_fermi_level_per_eV_per_atom": 0.12, "mean_states_per_eV_per_atom_in_ranges_from_the_fermi_level": {"−1.5 to 0 eV": 0.33, "−0.3 to 0 eV": null, "0 to 0.3 eV": 0.22, "0 to 1.5 eV": 0.12}, "shares_at_the_fermi_level_percent": {"Ir 5d": 59, "O 2p": 35, "Y 4d": 3, "the rest": 3}, "states_at_the_fermi_level_per_eV_per_atom_of_its_element": {"Y 4d": 0.016, "Ir 5d": 0.63, "O 2p": 0.066}}, "structure": {"cell": {"a": 6.387, "b": 7.31, "c": 12.707, "alpha": 106.58, "beta": 100.14, "gamma": 89.99}, "sites": [["Y", "1a", 0, 0, 0], ["Y", "1a", 0.004, 0.0183, 0.5224], ["Y", "1a", 0.0358, 0.5139, 0.033], ["Y", "1a", 0.0406, 0.503, 0.5093], ["Y", "1a", 0.2416, 0.884, 0.7654], ["Y", "1a", 0.3026, 0.3872, 0.7637], ["Y", "1a", 0.503, 0.7653, 0.0247], ["Y", "1a", 0.5197, 0.2618, 0.5149], ["Y", "1a", 0.521, 0.2606, 0.0168], ["Y", "1a", 0.74, 0.1362, 0.2707], ["Y", "1a", 0.801, 0.6356, 0.2671], ["Ir", "1a", 0.2757, 0.8843, 0.2713], ["Ir", "1a", 0.2759, 0.3864, 0.2687], ["Ir", "1a", 0.5211, 0.762, 0.5165], ["Ir", "1a", 0.7647, 0.1333, 0.7635], ["Ir", "1a", 0.7666, 0.6353, 0.762], ["O", "1a", 0.0443, 0.5864, 0.7085], ["O", "1a", 0.0491, 0.1411, 0.7217], ["O", "1a", 0.1634, 0.6153, 0.2303], ["O", "1a", 0.1811, 0.8341, 0.1081], ["O", "1a", 0.181, 0.273, 0.108], ["O", "1a", 0.225, 0.2816, 0.5741], ["O", "1a", 0.2427, 0.8009, 0.577], ["O", "1a", 0.3119, 0.9788, 0.9471], ["O", "1a", 0.3188, 0.4734, 0.9483], ["O", "1a", 0.3693, 0.5041, 0.4318], ["O", "1a", 0.3837, 0.1591, 0.3144], ["O", "1a", 0.4083, 0.9288, 0.4273], ["O", "1a", 0.483, 0.1298, 0.8025], ["O", "1a", 0.489, 0.6815, 0.8112], ["O", "1a", 0.5575, 0.8411, 0.2261], ["O", "1a", 0.5579, 0.3891, 0.2272], ["O", "1a", 0.6315, 0.5966, 0.6071], ["O", "1a", 0.6615, 0.3624, 0.7196], ["O", "1a", 0.6734, 0.0173, 0.6014], ["O", "1a", 0.7174, 0.0405, 0.0849], ["O", "1a", 0.7235, 0.5484, 0.0842], ["O", "1a", 0.7987, 0.7205, 0.4557], ["O", "1a", 0.8191, 0.2401, 0.4604], ["O", "1a", 0.8502, 0.2418, 0.9263], ["O", "1a", 0.8753, 0.9037, 0.8002], ["O", "1a", 0.8819, 0.6758, 0.9173], ["O", "1a", 0.9914, 0.3816, 0.3125], ["O", "1a", 0.9966, 0.9339, 0.3222]], "relaxed_in": "r²SCAN", "starting_structure": "a guess, made by putting other elements into another crystal's structure, and relaxing or resizing it with learned potentials"}, "ground_state": {"method": "r²SCAN", "program": "Our DFT code, and our DFT code for spin–orbit coupling, in r²SCAN's locally collinear form", "energy_above_hull_meV_per_atom": 7, "magnetic_order": "ferrimagnetic", "kind_of_order_is_decided_in_this_method": false}, "notes_on_the_results": {"notes": ["No value is given for the mean density of states from −0.3 to 0 eV, since the k-mesh may be too coarse for it.", "Within 1.5 eV of the Fermi level the density of states, per eV and atom and averaged over about 0.1 eV, is highest (0.59) at −1.00 eV. It stays above half of that from −1.28 to −0.33 eV. Within 1.5 eV of the Fermi level it is lowest (0.000) at the upper end of that range.", "The remaining notes are on the crystal's structure and ground state.", "The magnetic order is undecided, since the lowest states are too close to rank with confidence.", "With the coupling, single spins ended up to 16° from their starting order and axis, so its changes include that. The spins' common axis was held where it started, and another may be lower in energy.", "With spin–orbit coupling, Ir's spin density can point many ways within each atom, and r²SCAN has no unique form for that. The run with it takes the locally collinear form, which follows the spin's direction at each point. The gap and Ir's spin can depend strongly on that choice, and on the code. The projected form, which is our DFT code's default and takes only the spin along one axis, tends to give narrower gaps, and the multicollinear form wider ones. None is known to be the most accurate."]}, "run_times": {"this_property": ["Our DFT code, r²SCAN single point with density of states (44 atoms, 90 k-points, 660-point k-mesh for the density of states, spin-polarised): 30 min on 16 vCPUs (AMD EPYC)."]}}